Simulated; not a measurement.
{"series": "Adsorption of compounds of Al on Si(100)-(2×1), with one Br on each dimer atom, beyond DFT", "what_changes": "the ligands", "about": "These values are gathered from the members' own records, and the series may have further members that aren't given here. A pair of members is compared in the methods that have both. The methods disagree on it if two put it in opposite orders, each by more than any stated margin, and it's otherwise too close to tell if one is within that margin. Signs are counted likewise. A percentage is null where the mean size is within the margin. Agreement between methods doesn't show that they're right.", "quantities": [{"quantity": "adsorption energy, in eV", "methods_and_checks": ["Plane-wave PAW DFT, with one adsorbate in a periodic slab's cell. A learned potential proposed the poses, r²SCAN+rVV10 relaxed the best, and the other functionals took its lowest structure, which they relaxed again on metals and left as it was elsewhere, so another form may be lower in them. Each value is for the lowest structure found in which the adsorbate stays whole, counted from the clean slab and the free adsorbate, and is negative for binding. A member that reacted in every start, or in effect in its lowest structure, is missing. Reactions weren't searched for and no barrier was calculated, so a member with no remark on a lower product may be only metastable too. Members can also differ in their cell, as each one's coverage shows, and unlike surfaces in their slab's thickness and in how fully they're ended. The methods beyond DFT are single points on r²SCAN+rVV10's structures. The RPA takes the whole slab and PBEsol's orbitals, and rSE adds renormalised single excitations. A CCSD(T)-corrected value is RPA+rSE's on the slab, or failing that r²SCAN+rVV10's, plus CCSD(T)'s difference from it on a capped cluster."], "members": [{"member": "AlCl3", "note": "0.8 per nm²; Al bonded to the surface's Br at 2.71 Å; counted from the monomer, though its vapour can be largely dimers; in r²SCAN+rVV10 its class is unchecked against measurements; in CCSD(T) its class is unchecked against measurements", "CCSD(T)-corrected": -0.5, "RPA+rSE": -0.52, "RPA": -0.38, "r²SCAN+rVV10": -0.53, "rev-vdW-DF2": -0.46, "RPBE-D3": -0.41, "HSE06-D3": -0.64, "ωB97M-V": -0.55}, {"member": "AlMe2Cl", "note": "0.8 per nm²; Al partly bonded to the surface's Br at 3.01 Å; counted from the monomer, though its vapour can be largely dimers; the search also met a lower product of a reaction, at -1.33 eV in r²SCAN+rVV10; in r²SCAN+rVV10 its class is unchecked against measurements; in CCSD(T) its class is unchecked against measurements", "CCSD(T)-corrected": -0.43, "RPA+rSE": -0.44, "RPA": -0.33, "r²SCAN+rVV10": -0.46, "rev-vdW-DF2": -0.4, "RPBE-D3": -0.38, "HSE06-D3": -0.52, "ωB97M-V": -0.49}, {"member": "AlMe3", "note": "0.8 per nm²; Al partly bonded to the surface's Br at 3.06 Å; counted from the monomer, though its vapour can be largely dimers; the search also met a lower product of a reaction, at -1.48 eV in r²SCAN+rVV10; in r²SCAN+rVV10 its class is unchecked against measurements; in CCSD(T) its class is unchecked against measurements", "CCSD(T)-corrected": -0.41, "RPA+rSE": -0.42, "RPA": -0.31, "r²SCAN+rVV10": -0.44, "rev-vdW-DF2": -0.38, "RPBE-D3": -0.38, "HSE06-D3": -0.5, "ωB97M-V": -0.48}], "agreement": {"margin": 0.05, "all methods": {"on_each_member's_sign": {"agree": 3, "disagree": 0}, "on_each_pair's_order": {"agree": 0, "disagree": 0, "too_close_to_tell": 3}}, "RPA+rSE against CCSD(T)-corrected": {"on_each_member's_sign": {"agree": 3, "disagree": 0}, "on_each_pair's_order": {"agree": 2, "disagree": 0, "too_close_to_tell": 1}, "mean_difference": -0.0133, "mean_absolute_difference_as_percent_of_the_mean_size": 3.0, "mean_absolute_difference_in_changes_between_members_as_percent_of_their_mean_size": 11.1}, "RPA against CCSD(T)-corrected": {"on_each_member's_sign": {"agree": 3, "disagree": 0}, "on_each_pair's_order": {"agree": 1, "disagree": 0, "too_close_to_tell": 2}, "mean_difference": 0.107, "mean_absolute_difference_as_percent_of_the_mean_size": 23.9, "mean_absolute_difference_in_changes_between_members_as_percent_of_their_mean_size": 22.2}, "r²SCAN+rVV10 against CCSD(T)-corrected": {"on_each_member's_sign": {"agree": 3, "disagree": 0}, "on_each_pair's_order": {"agree": 2, "disagree": 0, "too_close_to_tell": 1}, "mean_difference": -0.03, "mean_absolute_difference_as_percent_of_the_mean_size": 6.7, "mean_absolute_difference_in_changes_between_members_as_percent_of_their_mean_size": 0.0}, "rev-vdW-DF2 against CCSD(T)-corrected": {"on_each_member's_sign": {"agree": 3, "disagree": 0}, "on_each_pair's_order": {"agree": 2, "disagree": 0, "too_close_to_tell": 1}, "mean_difference": 0.0333, "mean_absolute_difference_as_percent_of_the_mean_size": 7.5, "mean_absolute_difference_in_changes_between_members_as_percent_of_their_mean_size": 11.1}, "RPBE-D3 against CCSD(T)-corrected": {"on_each_member's_sign": {"agree": 3, "disagree": 0}, "on_each_pair's_order": {"agree": 0, "disagree": 0, "too_close_to_tell": 3}, "mean_difference": 0.0567, "mean_absolute_difference_as_percent_of_the_mean_size": 12.7, "mean_absolute_difference_in_changes_between_members_as_percent_of_their_mean_size": 66.7}, "HSE06-D3 against CCSD(T)-corrected": {"on_each_member's_sign": {"agree": 3, "disagree": 0}, "on_each_pair's_order": {"agree": 2, "disagree": 0, "too_close_to_tell": 1}, "mean_difference": -0.107, "mean_absolute_difference_as_percent_of_the_mean_size": 23.9, "mean_absolute_difference_in_changes_between_members_as_percent_of_their_mean_size": 55.6}, "ωB97M-V against CCSD(T)-corrected": {"on_each_member's_sign": {"agree": 3, "disagree": 0}, "on_each_pair's_order": {"agree": 2, "disagree": 0, "too_close_to_tell": 1}, "mean_difference": -0.06, "mean_absolute_difference_as_percent_of_the_mean_size": 13.4, "mean_absolute_difference_in_changes_between_members_as_percent_of_their_mean_size": 22.2}}}]}